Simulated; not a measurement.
{"series": "Wet etching by H₃O⁺ (hydrolysis), with 3 further water molecules: Ga(OH)₂(H₂O) bound to a metal through O", "what_changes": "the group that leaves", "about": "These values are gathered from the members' own records, and the series may have further members that aren't given here. A pair of members is compared in the methods that have both. The methods disagree on it if two put it in opposite orders, each by more than any stated margin, and it's otherwise too close to tell if one is within that margin. Signs are counted likewise. A percentage is null where the mean size is within the margin. Agreement between methods doesn't show that they're right.", "quantities": [{"quantity": "the free-energy barrier at 25 °C, in kJ/mol, as the largest rise from the separate reactants, their complex or an intermediate", "methods_and_checks": ["Each cluster is a free molecule, whose name gives the bond that breaks after a dash, or as atoms 1 and 2 of its SMILES, and one step's rate isn't a film's etch rate. The functionals' values are def2-TZVPD single points by PySCF 2.15.1, in SMD water unless another continuum is named, on B3LYP-D4's structures, which a learned potential proposed, and with B3LYP-D4's vibrations. Any CCSD(T) is Psi4 1.11's DLPNO, with MP2's correction to the basis limit and ωB97M-V's solvation. The separate reactants are the cluster alone, and the etchant with its waters, each at 1 mol/L but for water, which is pure. Every method's barrier is along the path whose top is the lowest found by ωB97M-V, though it may start from a minimum beside that path, and every method's highest free energy is on that same path, which needn't be the lowest by the other methods. These calculations missed their check against measurements. ωB97M-V's barriers are 13 kJ/mol (17%) off on average for molecules in water, and order 49 of 53 clearly different pairs rightly, but its differences are about as far off as the measured ones are large. Against films' etch rates it's 27 kJ/mol (30%) off for Si, Ge and their compounds, and 44 (54%) too low for metals' oxides. It orders only 24 of 35 clear pairs of films rightly, and wrongly makes nitride faster than silica in dilute HF, and Ge slower than Si in H₂O₂.", "A metal starts with at most four neighbours here, fewer than it has in many solids, and so may react far more easily than its film. Its levels include its uptake of water, which is taken to be fast, so they aren't like for like with a nonmetal's. It can take up only the case's own few waters, which it shares with any second metal, so it may still have too few.", "Water's own path also runs in such a bath, so a barrier above water's doesn't mean that this etchant slows the step."], "members": [{"member": "Ga(OH)₂(H₂O)–OGa(OH)₂(H₂O)", "note": "Hydrolysis. The cluster's form has OH(Ga) and OH(Ga)(Ga) in place of the named form's O(Ga)(Ga) and OH₂(Ga), since none was found that is clearly lower by ωB97M-V.", "ωB97M-V": 41.8, "PBE0-D3(BJ)": 32.5, "r²SCAN-D4": 34.3, "LC-ωPBE-D3(BJ)": 36.0, "ωB97M-V in C-PCM": 52.6}, {"member": "Ga(OH)₂(H₂O)–OZn(OH)(H₂O)₂", "note": "Hydrolysis. The cluster's form has OH(Ga) and OH(Ga)(Zn) in place of the named form's O(Ga)(Zn) and OH₂(Ga), since none was found that is clearly lower by ωB97M-V.", "ωB97M-V": 66.5, "PBE0-D3(BJ)": 70.4, "r²SCAN-D4": 63.5, "LC-ωPBE-D3(BJ)": 71.8, "ωB97M-V in C-PCM": 58.3}, {"member": "Ga(OH)₂(H₂O)–OSn(OH)₃", "note": "Hydrolysis. Its record lists a doubt.", "ωB97M-V": 44.4, "PBE0-D3(BJ)": 49.6, "r²SCAN-D4": 45.0, "LC-ωPBE-D3(BJ)": 47.3, "ωB97M-V in C-PCM": 47.2}], "agreement": {"margin": 4.0, "all methods": {"on_each_member's_sign": {"agree": 3, "disagree": 0}, "on_each_pair's_order": {"agree": 2, "disagree": 1}}, "PBE0-D3(BJ) against ωB97M-V": {"on_each_member's_sign": {"agree": 3, "disagree": 0}, "on_each_pair's_order": {"agree": 2, "disagree": 0, "too_close_to_tell": 1}, "mean_difference": -0.0667, "mean_absolute_difference_as_percent_of_the_mean_size": 12.0, "mean_absolute_difference_in_changes_between_members_as_percent_of_their_mean_size": 58.7}, "r²SCAN-D4 against ωB97M-V": {"on_each_member's_sign": {"agree": 3, "disagree": 0}, "on_each_pair's_order": {"agree": 2, "disagree": 0, "too_close_to_tell": 1}, "mean_difference": -3.3, "mean_absolute_difference_as_percent_of_the_mean_size": 7.3, "mean_absolute_difference_in_changes_between_members_as_percent_of_their_mean_size": 32.8}, "LC-ωPBE-D3(BJ) against ωB97M-V": {"on_each_member's_sign": {"agree": 3, "disagree": 0}, "on_each_pair's_order": {"agree": 2, "disagree": 0, "too_close_to_tell": 1}, "mean_difference": 0.8, "mean_absolute_difference_as_percent_of_the_mean_size": 9.2, "mean_absolute_difference_in_changes_between_members_as_percent_of_their_mean_size": 44.9}, "ωB97M-V in C-PCM against ωB97M-V": {"on_each_member's_sign": {"agree": 3, "disagree": 0}, "on_each_pair's_order": {"agree": 2, "disagree": 0, "too_close_to_tell": 1}, "mean_difference": 1.8, "mean_absolute_difference_as_percent_of_the_mean_size": 14.3, "mean_absolute_difference_in_changes_between_members_as_percent_of_their_mean_size": 76.9}}}, {"quantity": "the path's highest free energy above the separate reactants at 25 °C, in kJ/mol", "methods_and_checks": ["Each cluster is a free molecule, whose name gives the bond that breaks after a dash, or as atoms 1 and 2 of its SMILES, and one step's rate isn't a film's etch rate. The functionals' values are def2-TZVPD single points by PySCF 2.15.1, in SMD water unless another continuum is named, on B3LYP-D4's structures, which a learned potential proposed, and with B3LYP-D4's vibrations. Any CCSD(T) is Psi4 1.11's DLPNO, with MP2's correction to the basis limit and ωB97M-V's solvation. The separate reactants are the cluster alone, and the etchant with its waters, each at 1 mol/L but for water, which is pure. Every method's barrier is along the path whose top is the lowest found by ωB97M-V, though it may start from a minimum beside that path, and every method's highest free energy is on that same path, which needn't be the lowest by the other methods. These calculations missed their check against measurements. ωB97M-V's barriers are 13 kJ/mol (17%) off on average for molecules in water, and order 49 of 53 clearly different pairs rightly, but its differences are about as far off as the measured ones are large. Against films' etch rates it's 27 kJ/mol (30%) off for Si, Ge and their compounds, and 44 (54%) too low for metals' oxides. It orders only 24 of 35 clear pairs of films rightly, and wrongly makes nitride faster than silica in dilute HF, and Ge slower than Si in H₂O₂.", "A metal starts with at most four neighbours here, fewer than it has in many solids, and so may react far more easily than its film. Its levels include its uptake of water, which is taken to be fast, so they aren't like for like with a nonmetal's. It can take up only the case's own few waters, which it shares with any second metal, so it may still have too few.", "Water's own path also runs in such a bath, so a barrier above water's doesn't mean that this etchant slows the step."], "members": [{"member": "Ga(OH)₂(H₂O)–OGa(OH)₂(H₂O)", "ωB97M-V": 17.3, "PBE0-D3(BJ)": 20.0, "r²SCAN-D4": 5.5, "LC-ωPBE-D3(BJ)": 24.5, "ωB97M-V in C-PCM": 16.6}, {"member": "Ga(OH)₂(H₂O)–OZn(OH)(H₂O)₂", "ωB97M-V": 7.1, "PBE0-D3(BJ)": 21.2, "r²SCAN-D4": 4.3, "LC-ωPBE-D3(BJ)": 23.9, "ωB97M-V in C-PCM": -11.5}, {"member": "Ga(OH)₂(H₂O)–OSn(OH)₃", "ωB97M-V": -32.9, "PBE0-D3(BJ)": -12.8, "r²SCAN-D4": -39.5, "LC-ωPBE-D3(BJ)": -21.2, "ωB97M-V in C-PCM": -39.9}], "agreement": {"margin": 4.0, "all methods": {"on_each_member's_sign": {"agree": 2, "disagree": 1}, "on_each_pair's_order": {"agree": 2, "disagree": 0, "too_close_to_tell": 1}}, "PBE0-D3(BJ) against ωB97M-V": {"on_each_member's_sign": {"agree": 3, "disagree": 0}, "on_each_pair's_order": {"agree": 2, "disagree": 0, "too_close_to_tell": 1}, "mean_difference": 12.3, "mean_absolute_difference_as_percent_of_the_mean_size": 64.4, "mean_absolute_difference_in_changes_between_members_as_percent_of_their_mean_size": 34.7}, "r²SCAN-D4 against ωB97M-V": {"on_each_member's_sign": {"agree": 3, "disagree": 0}, "on_each_pair's_order": {"agree": 2, "disagree": 0, "too_close_to_tell": 1}, "mean_difference": -7.07, "mean_absolute_difference_as_percent_of_the_mean_size": 37.0, "mean_absolute_difference_in_changes_between_members_as_percent_of_their_mean_size": 17.9}, "LC-ωPBE-D3(BJ) against ωB97M-V": {"on_each_member's_sign": {"agree": 3, "disagree": 0}, "on_each_pair's_order": {"agree": 2, "disagree": 0, "too_close_to_tell": 1}, "mean_difference": 11.9, "mean_absolute_difference_as_percent_of_the_mean_size": 62.3, "mean_absolute_difference_in_changes_between_members_as_percent_of_their_mean_size": 19.1}, "ωB97M-V in C-PCM against ωB97M-V": {"on_each_member's_sign": {"agree": 2, "disagree": 1}, "on_each_pair's_order": {"agree": 3, "disagree": 0}, "mean_difference": -8.77, "mean_absolute_difference_as_percent_of_the_mean_size": 45.9, "mean_absolute_difference_in_changes_between_members_as_percent_of_their_mean_size": 35.7}}}]}